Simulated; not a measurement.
{"subject": "Segregation of Mg to the Σ9 (221)[1-10] symmetric tilt boundary of Cu (fcc)", "series": ["Guests at the Σ9 (221)[1-10] symmetric tilt boundary of Cu (fcc), in which the guest changes", "Mg at the grain boundaries of Cu (fcc), in which the boundary changes", "Mg at the Σ9 (221)[1-10] symmetric tilt boundary of fcc metals, in which the host changes"], "method": "Plane-wave PAW r²SCAN, at a cutoff of 450 eV, with no spin–orbit coupling, zero-point energy or entropy. The periodic cell has 160 sites and one guest for every 0.77 nm² of the boundary, 9.1 Å from its images. Its size is fixed, and its second boundary, whose atoms are held, is 12.2 Å away. The learned potential PET-MAD proposed forms at the boundary from 21 starts. r²SCAN relaxed 6 of those forms, mostly the likeliest to be lowest. The perfect crystal, in a cell of 108 sites, was searched likewise. The starts had the guest both on sites and in holes, and an atom that it replaces goes to the perfect crystal. A guest beside a vacancy wasn't tried, and a large one may lie lower there. Relaxations ran to 0.015 eV/Å, looser than the program's default, on 5 k-points with a Gaussian smearing of 0.25 eV. Each energy is a single point on 31 k-points, at a smearing of 0.15 eV, with a search for lower electronic states, extrapolated to no smearing. In those the program solves a few k-points and interpolates to the rest, which isn't its default, and the search's trials take a coarser mesh. The other cells' meshes are about as dense. The other methods are such single points on r²SCAN's lowest structures, scaled to their own volume of Cu: PBEsol (360 eV, lengths × 0.9964) and RPBE (360 eV, lengths × 1.0269). Neighbours are an element's atoms up to 1.25 times as far as its nearest. A segregation energy is a form's energy less that of the guest's lowest form in the perfect crystal, so a negative one means that the boundary binds it. Whether the guest would dissolve or precipitate isn't tested.", "known_errors": "In our tests on 14 cases in metals, twice the area moved the lowest segregation energy by 0.04 eV on average (6% of the mean size, and at most 0.20 eV), and the change in the work of separation by 0.05 eV on average (5% of the mean size, and at most 0.39 eV). Harder searches on other potentials found a form over 0.05 eV lower, in the bulk or at the boundary, in none of 40 random cases, and on the faces in 1 of 40.", "lab_check": "This sort missed its lab check, of segregation energies in metals. Differences between guests' enthalpies in one metal were off by 0.43 eV, or 139% of their measured size. The median of three of our higher-energy boundaries stood for a polycrystal. Ours is the lowest site's energy at 0 K, while a measurement is made hot, and averages over many sites.", "clean_boundary": {"method": "r²SCAN", "crystal": "fcc", "sigma": 9, "disorientation_deg": 38.94, "energy_J_m2": 0.876, "excess_volume_A": 0.25, "work_of_separation_J_m2": 2.66, "roomiest_hole_radius_A": 1.96, "roomiest_hole_radius_in_the_bulk_A": 1.79, "repeat_in_coincidence_cells": 1, "found_by": "A search of 1,177 trials on interatomic potentials, ranked by the learned PET-MAD, varied the grains' slide, the boundary's number of atoms and its repeat, at the crystal's composition. r²SCAN relaxed the lowest candidates, and this is the lowest of those that ended soundly, or the simplest that ties with it."}, "in_the_perfect_crystal": [{"form": "in place of Cu", "r²SCAN": {"site_without_the_guest": {"neighbours": "12 Cu at a mean 2.53 Å", "Voronoi_volume_A3": 11.4}, "guest_to_neighbours_A": {"Cu": [2.58, 2.58, 2.58, 2.58, 2.58, 2.58, 2.58, 2.58, 2.58, 2.58, 2.58, 2.58]}, "guest_Voronoi_volume_A3": 12.2, "largest_move_of_the_host_A": 0.05, "guest_Bader_charge_e": 1.59}}], "at_the_boundary": [{"form": "in place of Cu, 1.1 Å from the plane (the roomiest site)", "such_places_per_nm2": 10.43, "r²SCAN": {"site_without_the_guest": {"neighbours": "10 Cu at a mean 2.50 Å", "Voronoi_volume_A3": 12.4}, "guest_off_that_site_A": 0.36, "guest_to_neighbours_A": {"Cu": [2.41, 2.52, 2.52, 2.62, 2.62, 2.7, 2.71, 2.76, 2.77, 2.78, 2.83]}, "guest_Voronoi_volume_A3": 13.8, "largest_move_of_the_host_A": 0.27, "guest_Bader_charge_e": 1.59, "segregation_energy_eV": -0.33}}, {"form": "in place of Cu, 1.6 Å from the plane", "such_places_per_nm2": 10.43, "r²SCAN": {"site_without_the_guest": {"neighbours": "12 Cu at a mean 2.58 Å", "Voronoi_volume_A3": 12.1}, "guest_to_neighbours_A": {"Cu": [2.54, 2.54, 2.54, 2.55, 2.58, 2.58, 2.68, 2.69, 2.7, 2.71, 2.71, 2.91]}, "guest_Voronoi_volume_A3": 13.3, "largest_move_of_the_host_A": 0.17, "guest_Bader_charge_e": 1.58, "segregation_energy_eV": -0.17}}, {"form": "in place of Cu, 2.2 Å from the plane", "such_places_per_nm2": 10.43, "r²SCAN": {"site_without_the_guest": {"neighbours": "11 Cu at a mean 2.52 Å", "Voronoi_volume_A3": 12.0}, "guest_to_neighbours_A": {"Cu": [2.52, 2.52, 2.52, 2.52, 2.57, 2.57, 2.64, 2.64, 2.64, 2.65, 2.74]}, "guest_Voronoi_volume_A3": 13.0, "largest_move_of_the_host_A": 0.18, "guest_Bader_charge_e": 1.58, "segregation_energy_eV": -0.08}}, {"form": "in place of Cu, 3.4 Å from the plane", "such_places_per_nm2": 10.43, "r²SCAN": {"site_without_the_guest": {"neighbours": "12 Cu at a mean 2.54 Å", "Voronoi_volume_A3": 11.5}, "guest_to_neighbours_A": {"Cu": [2.57, 2.57, 2.58, 2.58, 2.58, 2.58, 2.58, 2.61, 2.61, 2.64, 2.64, 2.64]}, "guest_Voronoi_volume_A3": 12.4, "largest_move_of_the_host_A": 0.15, "guest_Bader_charge_e": 1.59, "segregation_energy_eV": -0.07}}, {"form": "in place of Cu, 2.9 Å from the plane (the tightest site)", "such_places_per_nm2": 10.43, "r²SCAN": {"site_without_the_guest": {"neighbours": "12 Cu at a mean 2.52 Å", "Voronoi_volume_A3": 11.3}, "guest_to_neighbours_A": {"Cu": [2.51, 2.55, 2.57, 2.58, 2.58, 2.58, 2.58, 2.58, 2.6, 2.61, 2.61, 2.61]}, "guest_Voronoi_volume_A3": 12.1, "largest_move_of_the_host_A": 0.12, "guest_Bader_charge_e": 1.59, "segregation_energy_eV": 0.06}}, {"form": "in place of Cu, 0.5 Å from the plane", "such_places_per_nm2": 10.43, "r²SCAN": {"site_without_the_guest": {"neighbours": "10 Cu at a mean 2.47 Å", "Voronoi_volume_A3": 11.7}, "guest_to_neighbours_A": {"Cu": [2.44, 2.53, 2.54, 2.55, 2.56, 2.57, 2.59, 2.59, 2.6, 2.6]}, "guest_Voronoi_volume_A3": 13.1, "largest_move_of_the_host_A": 0.19, "guest_Bader_charge_e": 1.56, "segregation_energy_eV": 0.06}}], "lowest_form": {"segregation_energy_eV": {"r²SCAN": -0.33, "PBEsol": -0.36, "RPBE": -0.27}, "agreement": "The methods agree on the sign. In r²SCAN, PBEsol and RPBE the boundary binds the guest. They span 0.09 eV, or 25% of the largest."}, "cohesion": {"method": "The cell is parted at the weakest cut that was found for the clean boundary (others may be as weak) by 13 Å of vacuum, with a dipole correction, and relaxed. The change in the work of separation is the guest's energy on the faces less that in its lowest form at the boundary (Rice and Wang's measure), so a positive one strengthens it and a negative one embrittles it. This is ideal brittle parting, with no plasticity, and it matters only as far as the guest gathers there. r²SCAN relaxed 4 of the potential's forms on the faces.", "lab_check": "This sort passed its lab check, of the sign of a guest's effect on cohesion in metals. Most of those measurements are loose, and the size of the change is unchecked.", "with_the_guest_in_its_lowest_form_on_or_just_under_either_face": {"form": "in place of Cu, 0.4 Å beyond the outermost plane of a face", "r²SCAN": {"site_without_the_guest": {"neighbours": "7 Cu at a mean 2.48 Å"}, "guest_off_that_site_A": 0.43, "guest_to_neighbours_A": {"Cu": [2.64, 2.64, 2.64, 2.64, 2.73, 2.73, 2.79]}, "largest_move_of_the_host_A": 0.08, "guest_Bader_charge_e": 1.42, "change_in_work_function_eV": -0.3, "segregation_energy_eV": -0.76}, "change_in_work_of_separation_eV_per_guest": {"r²SCAN": -0.43, "PBEsol": -0.46, "RPBE": -0.16}, "at_this_coverage": {"r²SCAN": {"J_m2": -0.09, "percent_of_the_clean_work": -3.4}}, "agreement": "The methods agree on the sign. In r²SCAN, PBEsol and RPBE it lowers the work of separation of the boundary. They span 0.30 eV, or 65% of the largest."}, "with_the_guest_left_where_that_cut_finds_it": {"form": "in place of Cu, in the outermost plane of a face", "r²SCAN": {"site_without_the_guest": {"neighbours": "9 Cu at a mean 2.51 Å"}, "guest_off_that_site_A": 0.59, "guest_to_neighbours_A": {"Cu": [2.61, 2.61, 2.62, 2.62, 2.63, 2.63, 2.94, 2.98, 2.98]}, "largest_move_of_the_host_A": 0.07, "guest_Bader_charge_e": 1.48, "change_in_work_function_eV": -0.18, "segregation_energy_eV": -0.56}, "change_in_work_of_separation_eV_per_guest": {"r²SCAN": -0.24, "PBEsol": -0.24, "RPBE": -0.06}, "at_this_coverage": {"r²SCAN": {"J_m2": -0.05, "percent_of_the_clean_work": -1.9}}, "agreement": "The methods agree on the sign. In r²SCAN, PBEsol and RPBE it lowers the work of this parting, which isn't the easiest. They span 0.18 eV, or 75% of the largest."}}, "structure": {"about": "The lowest form at the boundary, relaxed in r²SCAN, in Å, from the guest outwards. The boundary is normal to z.", "cell": [[5.057, 7.585, 0.0], [-5.057, 7.585, 0.0], [0.0, 0.0, 24.346]], "atoms": "Mg 0.00 0.00 0.00; Cu -0.01 -2.05 1.26; Cu 1.32 2.15 0.14; Cu -1.32 2.15 0.14; Cu -2.59 -0.02 -0.34; Cu 2.59 -0.02 -0.34; Cu 1.27 -2.22 -0.89; Cu -1.27 -2.22 -0.89; Cu 1.26 1.20 -2.14; Cu -1.28 1.20 -2.14; Cu -0.01 1.61 2.26; Cu -0.01 -0.92 -2.68; Cu 1.22 -0.52 2.87; Cu -1.24 -0.52 2.88; Cu 2.49 -1.82 1.22; Cu -2.51 -1.82 1.22; Cu 0.00 3.32 -1.56; Cu 2.50 1.52 2.23; Cu -2.51 1.52 2.23; Cu 2.52 -0.93 -2.69; Cu -2.54 -0.93 -2.69; Cu 1.24 3.77 1.81; Cu -1.26 3.77 1.81; Cu -0.01 -2.65 3.60; Cu 2.54 3.33 -1.58; Cu -2.55 3.33 -1.58; Cu 0.00 -4.25 -1.56; Cu 1.31 -3.94 1.82; Cu -1.32 -3.94 1.82; Cu 3.79 1.21 -2.18; Cu -3.81 1.21 -2.18; Cu -0.01 2.46 -3.93; Cu 1.25 -3.01 -3.32; Cu -1.27 -3.01 -3.33; Cu 1.25 0.34 -4.49; Cu -1.28 0.34 -4.49; Cu -0.01 0.74 4.67; Cu 3.77 -0.52 2.91; Cu -3.79 -0.52 2.91; Cu 2.50 -2.61 3.58; Cu -2.53 -2.61 3.58; Cu 1.26 2.84 4.10; Cu -1.28 2.84 4.10; Cu 2.51 2.47 -3.94; Cu -2.54 2.47 -3.94; Cu 2.50 0.72 4.68; Cu -2.53 0.73 4.68; Cu -0.02 -1.76 -5.09; Cu 1.26 5.36 -0.87; Cu -1.26 5.36 -0.87; Cu 1.24 -1.35 5.32; Cu -1.27 -1.35 5.32; Cu 1.24 -5.55 0.12; Cu -1.24 -5.55 0.12; Cu 1.25 4.57 -3.32; Cu -1.27 4.57 -3.32; Cu 3.78 0.34 -4.51; Cu -3.81 0.34 -4.50; Cu -0.01 5.80 1.23; Cu 2.51 -1.76 -5.09; Cu -2.55 -1.76 -5.09; Cu -0.01 4.99 3.59; Cu 1.25 -4.79 4.11; Cu -1.28 -4.79 4.11; Cu -0.01 -5.11 -3.94; Cu -0.01 -6.07 2.24; Cu -0.02 1.62 -6.29; Cu 3.77 -1.35 5.33; Cu -3.80 -1.35 5.33; Cu -0.02 -3.49 5.91; Cu 1.25 2.00 6.47; Cu -1.28 2.00 6.47; Cu 1.24 3.73 -5.71; Cu -1.28 3.73 -5.71; Cu 2.51 1.62 -6.29; Cu -2.55 1.62 -6.29; Cu 1.24 -0.50 -6.86; Cu -1.29 -0.50 -6.86; Cu 1.24 -3.85 -5.72; Cu -1.28 -3.85 -5.72; Cu -0.02 -0.08 7.10; Cu -0.01 6.65 -2.70; Cu -0.02 4.11 5.90; Cu 2.51 -3.48 5.90; Cu -2.54 -3.48 5.90; Cu 2.50 -0.09 7.10; Cu -2.55 -0.08 7.10; Cu 0.00 7.55 -0.36; Cu -0.02 5.82 -5.09; Cu 3.77 -0.51 -6.87; Cu -3.82 -0.51 -6.87; Cu -0.03 -2.60 -7.50; Cu 1.24 -2.19 7.68; Cu -1.29 -2.19 7.68; Cu -0.01 -6.87 4.69; Cu 2.50 -2.60 -7.50; Cu -2.56 -2.60 -7.50; Cu 1.25 -5.60 6.48; Cu -0.03 0.76 -8.62; Cu -1.28 -5.60 6.48; Cu -0.02 -5.96 -6.29; Cu 1.24 2.89 -8.09; Cu -1.29 2.89 -8.09; Cu -0.02 3.27 8.25; Cu -0.03 4.99 -7.50; Cu 2.50 0.76 -8.62; Cu -2.56 0.76 -8.62; Cu 1.24 1.18 8.88; Cu -1.29 1.18 8.88; Cu 2.50 3.27 8.25; Cu -2.55 3.27 8.25; Cu -0.02 -4.32 8.26; Cu 1.24 -4.69 -8.10; Cu 1.23 -1.36 -9.26; Cu -1.29 -4.69 -8.10; Cu -1.30 -1.36 -9.26; Cu 1.24 5.39 7.69; Cu -1.29 5.39 7.69; Cu -0.03 -0.91 9.49; Cu 3.76 1.18 8.88; Cu -3.82 1.18 8.88; Cu 2.50 -0.91 9.49; Cu -2.56 -0.91 9.49; Cu 3.76 -1.36 -9.27; Cu -3.83 -1.36 -9.27; Cu -0.02 7.50 7.10; Cu -0.04 -3.42 -9.92; Cu 1.23 -3.04 10.01; Cu -1.29 -3.04 10.01; Cu 1.23 2.00 -10.43; Cu -1.30 2.00 -10.43; Cu -0.04 4.17 -9.92; Cu 2.49 -3.42 -9.92; Cu -2.56 -3.42 -9.92; Cu -0.03 2.43 10.65; Cu -0.04 -0.05 -10.93; Cu -0.03 -6.83 -8.62; Cu 1.23 4.54 10.01; Cu -1.29 4.54 10.01; Cu 2.49 2.43 10.65; Cu 2.49 -0.05 -10.93; Cu -2.56 2.43 10.65; Cu -2.56 -0.05 -10.93; Cu 1.23 0.38 11.31; Cu -1.30 0.38 11.31; Cu -0.03 6.67 9.49; Cu -0.03 -5.16 10.66; Cu 1.23 -5.59 -10.43; Cu -1.30 -5.59 -10.43; Cu 3.76 0.38 11.31; Cu -3.83 0.38 11.31; Cu -0.04 -1.80 11.82; Cu 5.02 -0.05 -10.93; Cu 2.49 -1.80 11.82; Cu -2.56 -1.80 11.82; Cu 1.23 3.74 -12.02; Cu -1.30 3.74 -12.02; Cu 1.23 -3.84 -12.02; Cu -1.30 -3.84 -12.02; Cu -0.04 5.79 11.82"}, "run_times": ["relaxations with the learned potential PET-MAD, which propose the guest's sites, 3 runs (108 to 160 atoms): 159 to 449 s each on 16 vCPUs (AMD EPYC).", "r²SCAN relaxation, 5 runs (108 to 160 atoms): 95 to 590 s each on 8 vCPUs (AMD EPYC).", "r²SCAN single point, with a search for lower electronic states, in the DFT code (108 atoms): 354 s on 16 vCPUs (AMD EPYC).", "r²SCAN single point, with a search for lower electronic states, in the DFT code, 9 runs (108 to 160 atoms): 30 to 73 s each on one H200.", "PBEsol stresses of the perfect crystal, for its lattice, in the DFT code (1 atoms): 4 s on 16 vCPUs (AMD EPYC).", "PBEsol single point, with a search for lower electronic states, in the DFT code, 2 runs (108 atoms): 319 to 541 s each on 8 vCPUs (AMD EPYC).", "RPBE stresses of the perfect crystal, for its lattice, in the DFT code (1 atoms): 5 s on 16 vCPUs (AMD EPYC).", "RPBE single point, with a search for lower electronic states, in the DFT code, 2 runs (108 atoms): 466 to 658 s each on 8 vCPUs (AMD EPYC).", "r²SCAN relaxation, 12 runs (160 to 161 atoms): 9 to 22 s each on one H200.", "r²SCAN relaxation (160 atoms): 12 s on one H100.", "r²SCAN single point, with a search for lower electronic states, in the DFT code, 3 runs (160 atoms): 56 to 73 s each on one H100.", "PBEsol single point, with a search for lower electronic states, in the DFT code (160 atoms): 25 s on one H100.", "PBEsol single point, with a search for lower electronic states, in the DFT code, 4 runs (160 atoms): 25 to 40 s each on one H200.", "RPBE single point, with a search for lower electronic states, in the DFT code, 5 runs (160 atoms): 28 to 38 s each on one H200."]}